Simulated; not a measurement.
{"property": "energy of slip along a plane", "host": "InN", "host_structure": "wurtzite", "slip": "slip by 1/3[-1 2 -1 0] on (1 0 -1 0)", "condition": "−2% of biaxial strain", "series": ["The slip by 1/3[-1 2 -1 0] on (1 0 -1 0) in wurtzite InN, by biaxial strain"], "definition": "It's the generalised stacking-fault energy: the excess over the perfect crystal, for each unit of area, as the crystal above a plane slips on that below. Its highest value is the unstable fault energy, and isn't a dislocation's Peierls barrier. On the straight path the atoms and the cell relax only along the normal. Its second half mirrors its first. No atom relaxes along the vector, and the plane keeps its smallest cell, so a lower route may exist. Where the plane has unlike gaps between its layers of atoms, the curve is for one of them, which the structure shows. The strain lies in the fault's plane, and the crystal is free along the normal.", "method": "r²SCAN, with plane waves and PAW, in a leaning periodic cell of 28 atoms with no vacuum, and one slip plane in its 22 Å. The learned potential PET-MAD mapped 143 shifts, up to 1.2 Å to either side of the straight path, in the unstrained neutral crystal. It found no route over 4% lower, and r²SCAN's top fell by under 2% when it was shaken and freed sideways. The plane waves faded out smoothly about a cutoff of 510 eV, with Gaussian smearing of 0.05 eV, and energies are taken to zero width. It was relaxed on 8×5×1 k-points, and its energy is on 13×8×1. The DFT code's search for lower electronic states ran on each final structure, and included magnetic ones. HSE06, PBEsol and LDA repeated the highest points as single points on r²SCAN's structures, at 480, 480 and 480 eV. The structures were scaled by 0.998 for PBEsol and 0.988 for LDA, which brings the pure host to that functional's own volume. HSE06 took the coarser mesh, and its energies add r²SCAN's change from that to the finer one. There is no spin–orbit coupling, and no vibration or temperature. Neighbours are listed out to 2.64 Å, or to 1.22 times the nearest one's distance if that is more.", "known_errors": "The energy of slip hasn't been checked against measurements. Cells half as long again moved six curves' tops by 0.3% on average. A search on a wider grid, with about four times the points, found no lower unbroken path for any of 20 curves drawn at random. The effect of strain or of carriers hasn't been checked against measurements.", "doubts": ["Some of these results are doubtful; see the notes after them."], "geometry_r2SCAN": {"vector_in_the_printed_cells_ang": [-3.477, 0.0, 0.0], "its_length_ang": 3.477, "gap_between_the_atomic_planes_ang": 2.04}, "straight_path": {"highest_energy_mJ_per_m2": {"r2SCAN": 1290, "HSE06": 1437, "PBEsol": 1214, "LDA": 1270}, "agreement": "The methods agree on the sign. They span 223, or 17% of their mean size.", "its_share_of_the_vector": 0.5, "steepest_slope_r2SCAN_GPa": 12.19, "curve_r2SCAN": {"share_of_the_vector": [0.083, 0.167, 0.25, 0.333, 0.417, 0.5], "energy_mJ_per_m2": [56.3, 231, 513, 859, 1165, 1290], "restoring_stress_GPa": [4.04, 7.98, 11.23, 12.05, 8.19, 0.0], "expansion_along_the_normal_ang": [0.0, 0.0, 0.0, 0.01, 0.03, 0.04], "gap_on_the_mesh_eV": [0.82, 0.8, 0.76, 0.7, 0.63, 0.59], "shortest_distance_across_the_plane_ang": ["In–N 2.16", "N–In 2.18", "In–N 2.23", "In–N 2.32", "In–N 2.45", "In–N 2.63"]}, "at_the_highest_point_r2SCAN": {"on_the_coarser_mesh_mJ_per_m2": 1292, "nearest_inequivalent_atoms": [{"element": "In", "height_ang": -4.18, "neighbours_ang": "1 N at 2.144, 3 N at 2.151", "bader_charge_e": 1.56}, {"element": "N", "height_ang": -4.16, "neighbours_ang": "3 In at 2.148, 1 In at 2.154", "bader_charge_e": -1.56}, {"element": "N", "height_ang": -2.13, "neighbours_ang": "1 In at 2.144, 1 In at 2.154, 2 In at 2.187", "bader_charge_e": -1.53}, {"element": "In", "height_ang": -2.12, "neighbours_ang": "1 N at 2.145, 1 N at 2.154, 2 N at 2.227", "bader_charge_e": 1.51}, {"element": "In", "height_ang": -0.98, "neighbours_ang": "1 N at 2.155, 2 N at 2.187, 2 N at 2.631", "bader_charge_e": 1.56}, {"element": "N", "height_ang": -0.89, "neighbours_ang": "1 In at 2.155, 2 In at 2.227, 2 In at 2.631", "bader_charge_e": -1.54}], "cell_ang": [[3.477, 0.0, 0.0], [0.0, 5.608, 0.0], [0.0, 0.0, 21.943]], "atoms_ang": ["N 0.000 3.474 0.995", "In 0.000 0.020 1.010", "In 1.738 2.824 2.075", "N 1.738 0.670 2.091", "N 1.738 3.474 4.122", "In 1.738 0.020 4.140", "In 0.000 2.824 5.208", "N 0.000 0.670 5.223", "N 0.000 3.474 7.250", "In 0.000 0.020 7.266", "In 1.738 2.824 8.407", "N 1.738 0.670 8.498", "N 0.000 3.474 10.272", "In 0.000 0.020 10.362", "In 1.738 2.824 11.503", "N 1.738 0.670 11.519", "N 1.738 3.474 13.547", "In 1.738 0.020 13.562", "In 0.000 2.824 14.630", "N 0.000 0.670 14.647", "N 0.000 3.474 16.679", "In 0.000 0.020 16.695", "In 1.738 2.824 17.759", "N 1.738 0.670 17.774", "N 1.738 3.474 19.810", "In 1.738 0.020 19.824", "In 0.000 2.824 20.889", "N 0.000 0.670 20.903"]}}, "perfect_crystal_r2SCAN": {"space_group": "P6_3mc (186)", "unstrained_cell_to_which_the_indices_refer": {"a_ang": 3.548, "b_ang": 3.548, "c_ang": 5.722, "alpha": 90.0, "beta": 90.0, "gamma": 120.0}, "bulk_modulus_at_fixed_shape_and_sites_GPa": 140, "unstrained_gap_eV": 0.08, "stress_xx_yy_zz_GPa_tension_positive": [-4.5, -4.7, 0.0], "atoms": [{"element": "N", "neighbours_ang": "3 In at 2.148, 1 In at 2.154", "bader_charge_e": -1.56}, {"element": "In", "neighbours_ang": "3 N at 2.148, 1 N at 2.154", "bader_charge_e": 1.56}]}, "notes_on_the_results": {"doubts": ["In HSE06 the DFT code warned of gap_may_close. That is a numerical caution on a cell with little or no gap, and not a finding."]}, "run_times": ["r²SCAN relaxation of the perfect crystal, in the DFT code (4 atoms): 14 s on 8 vCPUs (AMD EPYC).", "a search of paths of slip on the learned potential PET-MAD (16 atoms): 24 s on 16 vCPUs (AMD EPYC).", "r²SCAN single points of the perfect crystal, in the DFT code (28 atoms): 360 s on 8 vCPUs (Intel Xeon).", "r²SCAN relaxations and single points along a slip, in the DFT code, 7 runs (28 atoms): 69 to 276 s each on 16 vCPUs (AMD EPYC, AMD EPYC 9755, Intel Xeon, Intel Xeon 6975P-C).", "HSE06 single points on r²SCAN's structures, in the DFT code (28 atoms): 370 s on 16 vCPUs (Intel Xeon).", "PBEsol search for the perfect crystal's volume, in the DFT code (4 atoms): 5 s on 8 vCPUs (AMD EPYC).", "PBEsol single points on r²SCAN's structures, in the DFT code (28 atoms): 195 s on 16 vCPUs (Intel Xeon).", "LDA search for the perfect crystal's volume, in the DFT code (4 atoms): 6 s on 8 vCPUs (AMD EPYC).", "LDA single points on r²SCAN's structures, in the DFT code (28 atoms): 114 s on 16 vCPUs (Intel Xeon 6975P-C)."]}